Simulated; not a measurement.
{"material": "P6₃/mmc Hf(0001) on R-3 ZnTiO₃(0001)", "family": "metals on semiconductors and insulators", "design": {"substrate": "ZnTiO3", "film": "Hf", "fit": 1}, "method": "One abrupt interface between two stoichiometric slabs in vacuum, at 0 K, with the film strained to the substrate. Indices are on the axes of each space group's standard setting. Each crystal was relaxed beforehand in r²SCAN+rVV10 in VASP. The learned potential PET-MAD ranked its faces and endings, and with D3 chose the arrangement, and but for magnetic metals and some other magnets set the film's thinning and inner displacements and each slab's far face, which DFT holds as they are. r²SCAN+rVV10 in our DFT code (PAW, 480 eV, dipole correction) relaxed up to 6 Å on each side of the interface, and the same atoms of each slab alone, for up to three pairs of endings. The values are those of the pair with the highest work of separation less the cost of its two cuts, which is the potential's less what the bare slabs gain in DFT. Band edges are those of the unstrained bulk crystals in HSE06, plus any spin–orbit shift from r²SCAN in VASP, lined up by the atoms' potentials in each slab's middle, and followed to the interface along any field there.", "check_against_measurements": {"summary": "The barriers were compared with published measurements on 249 pairs, whatever face was measured and with a pair's two barriers related by its measured gap, and were 0.45 eV off for electrons and 0.53 for holes (root mean square), with the largest misses on wide gaps. Their differences between two substrates under one metal beat predicting none, though for electrons only narrowly without the gaps of over 5 eV, but those between two metals on one substrate didn't: they were 0.44 eV off against 0.38, though 70% of those measured at 0.2 eV or more had the right sign. The works were compared with those of 62 pairs, mostly from liquid drops on ceramics or glass and then raised by 28% (the median by which the solid metals' calculated surface energies exceed their liquids' measured surface tensions), and were 0.76 J/m² too high on average, most of all on nitrides, SiC and diamond, and their differences were worse than predicting none (1.04 against 0.54 J/m²). The dipole is unchecked. Where two metals' barriers were calculated to differ by 0.65 eV or more, the measured difference was typically a third of that, so a ranking of metals is the calculation's, and may not hold in real contacts. The 25 electron barriers that were calculated at 0.6 eV or less, with 1.5 eV or more for holes, were 0.5 eV too low on average. About a fifth of the library was added after this comparison: most of its magnets, ordered alloys and semimetals, every crystal of over 24 atoms, and those with Pr, Nd or a noble gas. Eleven electron barriers with those metals, seven of them Cr's, were then 0.77 eV off, or 0.43 without Cr on BN, which was 2.2 eV too low. Three more were stopped unfinished.", "properties": {"electron barrier": {"bar": "missed, with an error in a change of substrate of 0.63 eV, against a bar of 0.40 and 1.31 for predicting no change", "least_change_taken_as_resolved": "0.65 eV"}, "hole barrier": {"bar": "missed, with an error in a change of substrate of 0.80 eV, against a bar of 0.40 and 1.71 for predicting no change", "least_change_taken_as_resolved": "0.8 eV"}}, "failed": {"a barrier's change between two metals on one substrate": "an error of 0.44 eV, against a bar of 0.40 and 0.38 for predicting no change", "work of separation": "an error in a change of 1.04 J/m², against a bar of 0.45 and 0.54 for predicting no change"}}, "known_limit": "Against measurements of liquid metals on crystals with a gap, this method's works of separation did worse than predicting no change. They are those of ideal, clean faces, and can be many times the measured ones, above all on diamond, SiC and nitrides. Our DFT code often warns that a k-mesh, which is shifted off Γ, lacks the crystal's symmetry. For 107 bulk crystals with that warning, the HSE06 gaps were within 0.1 eV of VASP's. Its effect on the slabs is untested.", "warnings": ["Nothing tests how far the two crystals would react in time, or whether this interface could be grown. Other faces, endings or oxygen contents can give very different values."], "caution": "Some of these results are doubtful; see the notes after them.", "substrate": {"formula": "ZnTiO3", "space_group": "R-3", "lattice_lengths_A": [5.069, 5.069, 13.822], "face": "(0001)", "cells_in_the_ending": 1, "outer_planes_before_relaxing": "Zn, O₃ at 0.8 Å, Ti at 1.6 Å, Ti at 2.2 Å", "on_the_relaxed_bare_face": "each element's outermost atom lies at a depth of 0.0 Å for Zn, 0.2 Å for O and 1.1 Å for Ti", "hse06_gap_eV": 4.76, "r2scan_rvv10_gap_without_spin_orbit_coupling_eV": 3.45, "spin_orbit_coupling_included": true, "bare_ionisation_energy_eV": 7.42, "bare_electron_affinity_eV": 2.66}, "film": {"formula": "Hf", "space_group": "P6_3/mmc", "lattice_lengths_A": [3.183, 3.183, 5.022], "face": "(0001)", "cells_in_the_ending": 1, "outer_planes_before_relaxing": "Hf, Hf at 2.5 Å", "note": "The lattice lengths are the unstrained crystal's, and the bare levels the strained film's.", "bare_work_function_eV": 4.44}, "fit": "7 cells of Hf(0001) on 3 of ZnTiO₃(0001), with [41-50] along [10-10], in 66.8 Å² and 155 atoms; the film is strained by +4.3% and +4.3% in the plane and −1.6% along its normal", "values": {"electron_barrier_eV": 0.57, "hole_barrier_eV": 4.19, "work_of_separation_J_per_m2": 3.18, "shortest_distance_across_A": 2.12, "interface_dipole_eV": 1.21}, "standard_errors": {}, "definitions": {"electron_barrier_eV": "The substrate's conduction edge less the Fermi level.", "hole_barrier_eV": "The Fermi level less the substrate's valence edge.", "work_of_separation_J_per_m2": "The energy to part the interface into two relaxed slabs, with the film still strained.", "shortest_distance_across_A": "The shortest distance between an atom of the substrate and one of the film.", "interface_dipole_eV": "How far joining raises the film's levels against the substrate's, from where a common vacuum level puts them."}, "search": ["the learned potential PET-MAD, with D3's dispersion, relaxed 32 placings, and has a work of separation of 2.93 J/m² for this one", "ZnTiO₃ ends, before relaxing and in one cell of its face, in Zn, O₃ at 0.8 Å, Ti at 1.6 Å, Ti at 2.2 Å", "Hf ends, before relaxing and in one cell of its face, in Hf, Hf at 2.5 Å"], "other_endings": [], "bonding": "shortest distance across 2.12 Å (Hf–O, the film's atom first); contacts within 1.17 times their covalent radii and 0.7 Å of both atoms' shortest: Hf–O 27.0 per nm² at 2.12–2.29 Å, Hf–Zn 18.0 per nm² at 2.55–3.19 Å, Hf–Ti 4.5 per nm² at 2.78–2.85 Å", "structure": {"cell_A": [[0.0, 8.78, 0.0], [-7.604, -4.39, 0.0], [0.0, 0.0, 43.2]], "symbols": "Zn O O O Ti Ti O O O Zn Zn O O O Ti Ti O O O Zn Zn O O O Ti Ti O O O Zn Zn O O O Ti Ti O O O Zn Zn O O O Ti Ti O O O Zn Zn O O O Ti Ti O O O Zn Zn O O O Ti Ti O O O Zn Zn O O O Ti Ti O O O Zn Zn O O O Ti Ti O O O Zn Zn O O O Ti Ti O O O Zn Zn O O O Ti Ti O O O Zn Zn O O O Ti Ti O O O Zn Hf Hf Hf Hf Hf Hf Hf Hf Hf Hf Hf Hf Hf Hf Hf Hf Hf Hf Hf Hf Hf Hf Hf Hf Hf Hf Hf Hf Hf Hf Hf Hf Hf Hf Hf", "substrate_atoms": 120, "positions_from_the_learned_potential_A": [[-5.07, -0.0, 7.52], [-1.86, 0.05, 7.75], [-1.65, 2.76, 7.75], [-4.1, 1.58, 7.75], [-5.07, 2.92, 8.58], [-2.54, 1.46, 9.07], [-5.79, 4.33, 9.93], [-5.93, 1.6, 9.93], [-3.49, 2.84, 9.93], [-5.07, -0.0, 10.79], [-5.07, 2.93, 11.51], [-1.83, 3.0, 12.35], [-4.22, 1.3, 12.35], [-1.55, 0.09, 12.35], [-2.53, 1.46, 13.17], [-5.07, -0.0, 13.73], [-3.23, 2.85, 14.55], [-3.39, 0.16, 14.55], [-0.98, 1.38, 14.55], [-5.07, 2.93, 15.38], [-2.53, 1.46, 16.13], [-4.37, 1.54, 16.96], [-4.22, 4.23, 16.96], [-6.62, 3.01, 16.96], [-5.07, -0.0, 17.78], [-5.07, 2.93, 18.34], [-5.77, 1.39, 19.15], [-3.39, 3.09, 19.15], [-6.05, 4.3, 19.15], [-2.54, 1.46, 19.81], [-5.12, 0.02, 20.69], [-1.81, 0.03, 21.58], [-1.7, 2.82, 21.62], [-4.2, 1.55, 21.6], [-5.12, 2.99, 22.51], [-2.61, 1.47, 22.69], [-5.63, 4.42, 23.92], [-6.1, 1.85, 23.95], [-3.67, 2.62, 23.93], [-5.08, -0.1, 25.89], [-0.0, -0.0, 7.52], [-4.39, 4.44, 7.75], [-4.19, -1.63, 7.75], [-6.64, -2.81, 7.75], [-0.0, 2.92, 8.58], [-5.07, 5.85, 9.07], [-0.72, 4.33, 9.93], [-0.86, 1.6, 9.93], [-6.03, -1.55, 9.93], [-0.0, 8.78, 10.79], [-0.0, 2.93, 11.51], [-4.37, -1.39, 12.35], [-6.75, -3.09, 12.35], [-4.09, 4.48, 12.35], [-5.07, -2.93, 13.17], [-0.0, 0.0, 13.73], [-5.77, -1.54, 14.55], [-5.92, 4.55, 14.55], [-3.52, 5.77, 14.55], [-7.6, -1.46, 15.38], [-5.07, -2.93, 16.13], [-6.9, -2.85, 16.96], [-6.75, -0.16, 16.96], [-1.55, 3.01, 16.96], [-0.0, 0.0, 17.78], [-7.6, -1.46, 18.34], [-0.7, 1.39, 19.15], [-5.92, -1.3, 19.15], [-0.98, 4.3, 19.15], [-5.07, -2.93, 19.84], [-0.01, 0.02, 20.69], [-4.38, 4.46, 21.6], [-4.23, -1.55, 21.61], [-6.76, -2.8, 21.64], [-0.06, 2.92, 22.6], [-5.14, -2.91, 22.76], [-0.4, 4.4, 24.02], [-1.15, 1.86, 24.04], [-6.17, -1.86, 24.08], [-0.18, 8.66, 25.89], [-2.54, 4.39, 7.52], [-6.93, 0.05, 7.75], [-6.72, 2.76, 7.75], [-1.57, 5.97, 7.75], [-2.54, 7.31, 8.58], [-0.0, 5.85, 9.07], [-3.25, -0.06, 9.93], [-3.4, 5.99, 9.93], [-0.96, 7.23, 9.93], [-2.54, 4.39, 10.79], [-2.54, 7.32, 11.51], [-6.9, 3.0, 12.35], [-1.68, 5.69, 12.35], [-6.62, 0.09, 12.35], [-0.0, 5.85, 13.17], [-2.53, 4.39, 13.73], [-0.7, 7.24, 14.55], [-0.85, 4.55, 14.55], [-6.05, 1.38, 14.55], [-2.53, 7.32, 15.38], [-0.0, 5.85, 16.13], [-1.83, 5.93, 16.96], [-1.68, -0.16, 16.96], [-4.09, -1.38, 16.96], [-2.53, 4.39, 17.78], [-2.53, -1.46, 18.34], [-3.23, 5.78, 19.15], [-0.85, 7.48, 19.15], [-3.52, -0.09, 19.15], [-0.0, 5.87, 19.86], [-2.54, 4.41, 20.7], [-6.93, 0.03, 21.63], [-6.77, 2.81, 21.56], [-1.61, 5.91, 21.66], [-2.56, -1.45, 22.47], [-7.6, 1.49, 22.76], [-2.99, -0.05, 23.89], [-3.64, 6.16, 23.86], [-0.99, 6.96, 24.03], [-2.55, 4.32, 25.18], [-1.03, 5.22, 35.68], [-0.67, 7.1, 33.32], [-1.03, 5.22, 30.79], [-0.25, 7.07, 28.33], [-7.54, 1.38, 25.63], [-7.55, -2.3, 35.68], [-7.18, -0.42, 33.32], [-7.55, -2.3, 30.79], [-7.17, -0.43, 28.43], [-0.14, 2.86, 25.6], [-5.37, 0.2, 35.68], [-5.01, 2.09, 33.32], [-5.37, 0.21, 30.79], [-4.6, 4.07, 28.43], [-4.94, 1.34, 28.02], [-6.46, 3.34, 35.68], [-6.1, 5.22, 33.32], [-6.46, 3.34, 30.79], [-6.97, -3.33, 27.88], [-5.2, 3.04, 25.49], [-4.29, 5.85, 35.68], [-3.92, -1.05, 33.32], [-4.29, 5.85, 30.79], [-4.08, -1.49, 28.26], [-5.03, 5.84, 25.64], [-2.12, -0.42, 35.68], [-1.75, 1.46, 33.32], [-2.11, -0.42, 30.79], [-2.01, 1.95, 28.29], [-2.44, 7.29, 25.63], [-3.2, 2.71, 35.68], [-2.84, 4.6, 33.32], [-3.2, 2.72, 30.79], [-2.1, 5.04, 27.65], [-2.7, 1.39, 25.48]], "relaxed_positions_A": [[-5.07, -0.0, 7.52], [-1.86, 0.05, 7.75], [-1.65, 2.76, 7.75], [-4.1, 1.58, 7.75], [-5.07, 2.92, 8.58], [-2.54, 1.46, 9.07], [-5.79, 4.33, 9.93], [-5.93, 1.6, 9.93], [-3.49, 2.84, 9.93], [-5.07, -0.0, 10.79], [-5.07, 2.93, 11.51], [-1.83, 3.0, 12.35], [-4.22, 1.3, 12.35], [-1.55, 0.09, 12.35], [-2.53, 1.46, 13.17], [-5.07, 0.0, 13.73], [-3.23, 2.85, 14.55], [-3.39, 0.16, 14.55], [-0.98, 1.38, 14.55], [-5.07, 2.93, 15.38], [-2.53, 1.46, 16.13], [-4.37, 1.54, 16.96], [-4.22, 4.23, 16.96], [-6.62, 3.01, 16.96], [-5.07, 0.0, 17.78], [-5.07, 2.93, 18.34], [-5.77, 1.39, 19.15], [-3.39, 3.09, 19.15], [-6.05, 4.3, 19.15], [-2.53, 1.46, 19.93], [-5.09, -0.01, 20.74], [-1.85, 0.03, 21.58], [-1.69, 2.76, 21.59], [-4.16, 1.55, 21.59], [-5.09, 2.92, 22.57], [-2.58, 1.44, 22.77], [-5.5, 4.4, 23.96], [-6.18, 1.87, 23.94], [-3.7, 2.55, 23.96], [-5.1, -0.12, 26.08], [-0.0, -0.0, 7.52], [-4.39, 4.44, 7.75], [-4.19, -1.63, 7.75], [-6.64, -2.81, 7.75], [-0.0, 2.92, 8.58], [-5.07, 5.85, 9.07], [-0.72, 4.33, 9.93], [-0.86, 1.6, 9.93], [-6.03, -1.55, 9.93], [-0.0, 8.78, 10.79], [-0.0, 2.93, 11.51], [-4.37, -1.39, 12.35], [-6.75, -3.09, 12.35], [-4.09, 4.48, 12.35], [-5.07, -2.93, 13.17], [0.0, 0.0, 13.73], [-5.77, -1.54, 14.55], [-5.92, 4.55, 14.55], [-3.52, 5.77, 14.55], [-7.6, -1.46, 15.38], [-5.07, -2.93, 16.13], [-6.9, -2.85, 16.96], [-6.75, -0.16, 16.96], [-1.55, 3.01, 16.96], [0.0, 0.0, 17.78], [-7.6, -1.46, 18.34], [-0.7, 1.39, 19.15], [-5.92, -1.3, 19.15], [-0.98, 4.3, 19.15], [-5.07, -2.93, 19.93], [-0.02, -0.01, 20.74], [-4.38, 4.42, 21.6], [-4.21, -1.62, 21.58], [-6.68, -2.85, 21.59], [-0.03, 2.88, 22.59], [-5.11, -2.93, 22.78], [-0.41, 4.33, 23.95], [-1.13, 1.85, 23.97], [-6.2, -1.88, 23.99], [-0.12, 8.88, 26.07], [-2.54, 4.39, 7.52], [-6.93, 0.05, 7.75], [-6.72, 2.76, 7.75], [-1.57, 5.97, 7.75], [-2.54, 7.31, 8.58], [-0.0, 5.85, 9.07], [-3.25, -0.06, 9.93], [-3.4, 5.99, 9.93], [-0.96, 7.23, 9.93], [-2.54, 4.39, 10.79], [-2.54, 7.32, 11.51], [-6.9, 3.0, 12.35], [-1.68, 5.69, 12.35], [-6.62, 0.09, 12.35], [0.0, 5.85, 13.17], [-2.53, 4.39, 13.73], [-0.7, 7.24, 14.55], [-0.85, 4.55, 14.55], [-6.05, 1.38, 14.55], [-2.53, 7.32, 15.38], [0.0, 5.85, 16.13], [-1.83, 5.93, 16.96], [-1.68, -0.16, 16.96], [-4.09, -1.38, 16.96], [-2.53, 4.39, 17.78], [-2.53, -1.46, 18.34], [-3.23, 5.78, 19.15], [-0.85, 7.48, 19.15], [-3.52, -0.09, 19.15], [-0.0, 5.85, 19.9], [-2.56, 4.37, 20.75], [-6.91, -0.01, 21.61], [-6.75, 2.75, 21.57], [-1.6, 5.93, 21.57], [-2.56, -1.48, 22.55], [-7.62, 1.42, 22.72], [-2.93, -0.05, 23.95], [-3.58, 6.26, 23.95], [-1.08, 6.87, 23.92], [-2.67, 4.21, 25.65], [-0.8, 5.34, 35.64], [-0.43, 7.22, 33.28], [-0.8, 5.34, 30.75], [-0.05, 7.28, 28.26], [-7.58, 1.34, 25.57], [-7.31, -2.19, 35.64], [-6.95, -0.31, 33.28], [-7.31, -2.19, 30.75], [-6.85, -0.2, 28.24], [-0.09, 2.83, 25.57], [-5.14, 0.32, 35.64], [-4.78, 2.2, 33.28], [-5.14, 0.32, 30.75], [-4.29, 4.16, 28.27], [-4.61, 1.6, 28.2], [-6.23, 3.46, 35.64], [-5.86, 5.34, 33.28], [-6.23, 3.46, 30.75], [-6.36, -3.05, 28.16], [-5.27, 3.0, 25.56], [-4.05, 5.96, 35.64], [-3.69, -0.93, 33.28], [-4.05, 5.97, 30.75], [-3.74, -1.22, 28.3], [-4.98, 5.9, 25.56], [-1.88, -0.31, 35.64], [-1.52, 1.57, 33.28], [-1.88, -0.3, 30.75], [-1.55, 1.87, 28.3], [-2.41, 7.3, 25.52], [-2.97, 2.83, 35.64], [-2.6, 4.71, 33.28], [-2.97, 2.83, 30.75], [-1.86, 5.2, 27.86], [-2.72, 1.42, 25.55]], "largest_force_eV_per_A": 0.067}, "notes_on_the_results": {"warnings": ["The joined cell has rearranged, moving an atom of Zn in ZnTiO₃ by 1.5 Å and an atom of Hf in Hf by 2.8 Å, and another search could end elsewhere.", "The crystals have begun to react or mix, and the values include that. These atoms have lost at least half of their shortest bonds to their own crystal, and are bonded to the other: 3 Zn of ZnTiO₃ (from O to Hf).", "In the joined cell, through much of the slab of Hf, some distances between neighbours have changed by about 0.5 Å beyond any strain, so it may no longer have the structure that is named."]}, "run_times": ["structure search with the learned potential PET-MAD and D3 (155 atoms): 424 s on 16 vCPUs (AMD EPYC).", "r²SCAN+rVV10 potentials and edges of a bulk crystal in our DFT code (10 atoms): 10 s on 16 vCPUs (AMD EPYC).", "HSE06 band edges of a bulk crystal in our DFT code (10 atoms): 10 s on 16 vCPUs (AMD EPYC).", "r²SCAN+rVV10 relaxation of a slab in our DFT code, 3 runs (35 to 155 atoms): 71 to 849 s each on 16 vCPUs (AMD EPYC).", "r²SCAN+rVV10 single point of a slab in our DFT code, 3 runs (35 to 155 atoms): 75 to 405 s each on 16 vCPUs (AMD EPYC)."]}